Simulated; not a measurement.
{"material": "Fd-3m NdMg₂(110) on Pca2₁ HfO₂(110)", "family": "metals on semiconductors and insulators", "design": {"substrate": "HfO2 Pca2_1", "film": "NdMg2", "fit": 1}, "method": "One abrupt interface between two stoichiometric slabs in vacuum, at 0 K, with the film strained to the substrate. Indices are on the axes of each space group's standard setting. Each crystal was relaxed beforehand in r²SCAN+rVV10 in VASP. The learned potential PET-MAD ranked its faces and endings, and with D3 chose the arrangement, and but for magnetic metals and some other magnets set the film's thinning and inner displacements and each slab's far face, which DFT holds as they are. r²SCAN+rVV10 in our DFT code (PAW, 480 eV, dipole correction) relaxed up to 6 Å on each side of the interface, and the same atoms of each slab alone, for up to three pairs of endings. The values are those of the pair with the highest work of separation less the cost of its two cuts, which is the potential's less what the bare slabs gain in DFT. Band edges are those of the unstrained bulk crystals in HSE06, plus any spin–orbit shift from r²SCAN in VASP, lined up by the atoms' potentials in each slab's middle, and followed to the interface along any field there.", "check_against_measurements": {"summary": "The barriers were compared with published measurements on 249 pairs, whatever face was measured and with a pair's two barriers related by its measured gap, and were 0.45 eV off for electrons and 0.53 for holes (root mean square), with the largest misses on wide gaps. Their differences between two substrates under one metal beat predicting none, though for electrons only narrowly without the gaps of over 5 eV, but those between two metals on one substrate didn't: they were 0.44 eV off against 0.38, though 70% of those measured at 0.2 eV or more had the right sign. The works were compared with those of 62 pairs, mostly from liquid drops on ceramics or glass and then raised by 28% (the median by which the solid metals' calculated surface energies exceed their liquids' measured surface tensions), and were 0.76 J/m² too high on average, most of all on nitrides, SiC and diamond, and their differences were worse than predicting none (1.04 against 0.54 J/m²). The dipole is unchecked. Where two metals' barriers were calculated to differ by 0.65 eV or more, the measured difference was typically a third of that, so a ranking of metals is the calculation's, and may not hold in real contacts. The 25 electron barriers that were calculated at 0.6 eV or less, with 1.5 eV or more for holes, were 0.5 eV too low on average. About a fifth of the library was added after this comparison: most of its magnets, ordered alloys and semimetals, every crystal of over 24 atoms, and those with Pr, Nd or a noble gas. Eleven electron barriers with those metals, seven of them Cr's, were then 0.77 eV off, or 0.43 without Cr on BN, which was 2.2 eV too low. Three more were stopped unfinished.", "properties": {"electron barrier": {"bar": "missed, with an error in a change of substrate of 0.63 eV, against a bar of 0.40 and 1.31 for predicting no change", "least_change_taken_as_resolved": "0.65 eV"}, "hole barrier": {"bar": "missed, with an error in a change of substrate of 0.80 eV, against a bar of 0.40 and 1.71 for predicting no change", "least_change_taken_as_resolved": "0.8 eV"}}, "failed": {"a barrier's change between two metals on one substrate": "an error of 0.44 eV, against a bar of 0.40 and 0.38 for predicting no change", "work of separation": "an error in a change of 1.04 J/m², against a bar of 0.45 and 0.54 for predicting no change"}}, "known_limit": "Against measurements of liquid metals on crystals with a gap, this method's works of separation did worse than predicting no change. They are those of ideal, clean faces, and can be many times the measured ones, above all on diamond, SiC and nitrides.", "warnings": ["The 4f electrons of Nd are held in the core, as for a trivalent atom, by pslibrary's PAW files with an added f projector that was set by agreement with VASP.", "Nothing tests how far the two crystals would react in time, or whether this interface could be grown. Other faces, endings or oxygen contents can give very different values."], "substrate": {"formula": "HfO2", "space_group": "Pca2_1", "lattice_lengths_A": [5.223, 5.015, 5.037], "face": "(110)", "cells_in_the_ending": 1, "outer_planes_before_relaxing": "HfO₃, Hf at 0.4 Å, O at 0.9 Å, O at 1.3 Å", "on_the_relaxed_bare_face": "each element's outermost atom lies at a depth of 0.0 Å for O and 0.4 Å for Hf", "hse06_gap_eV": 6.04, "r2scan_rvv10_gap_without_spin_orbit_coupling_eV": 4.95, "spin_orbit_coupling_included": true, "bare_ionisation_energy_eV": 7.11, "bare_electron_affinity_eV": 1.07}, "film": {"formula": "NdMg2", "space_group": "Fd-3m", "lattice_lengths_A": [8.653, 8.653, 8.653], "face": "(110)", "cells_in_the_ending": 1, "outer_planes_before_relaxing": "Nd₂Mg₂, Mg₂ at 1.5 Å", "on_the_relaxed_bare_face": "each element's outermost atom lies at a depth of 0.0 Å for Mg and 0.2 Å for Nd", "note": "The lattice lengths are the unstrained crystal's, and the bare levels the strained film's.", "bare_work_function_eV": 3.24}, "fit": "2 cells of NdMg₂(110) on 3 of HfO₂(110), with [001] along [1-11], in 109.4 Å² and 228 atoms; the film is strained by +2.5% and +0.8% in the plane and −1.1% along its normal", "values": {"electron_barrier_eV": 1.4, "hole_barrier_eV": 4.64, "work_of_separation_J_per_m2": 2.01, "shortest_distance_across_A": 2.02, "interface_dipole_eV": 0.77}, "standard_errors": {"work_of_separation_J_per_m2": 0.04, "electron_barrier_eV": 0.01, "hole_barrier_eV": 0.01, "interface_dipole_eV": 0.04, "shortest_distance_across_A": 0.02}, "definitions": {"electron_barrier_eV": "The substrate's conduction edge less the Fermi level.", "hole_barrier_eV": "The Fermi level less the substrate's valence edge.", "work_of_separation_J_per_m2": "The energy to part the interface into two relaxed slabs, with the film still strained.", "shortest_distance_across_A": "The shortest distance between an atom of the substrate and one of the film.", "interface_dipole_eV": "How far joining raises the film's levels against the substrate's, from where a common vacuum level puts them.", "standard_errors": "Rough allowances for tied endings, a field in a slab, charge in r²SCAN's bands or a semimetal's gap on the k-mesh. They aren't statistical, and leave out the method's own error."}, "search": ["the learned potential PET-MAD, with D3's dispersion, relaxed 64 placings of 6 pairs of endings, and has a work of separation of 2.14 J/m² for this one", "HfO₂ ends, before relaxing and in one cell of its face, in HfO₃, Hf at 0.4 Å, O at 0.9 Å, O at 1.3 Å", "NdMg₂ ends, before relaxing and in one cell of its face, in Nd₂Mg₂, Mg₂ at 1.5 Å", "the potential has no spin, and was given La in place of Nd"], "other_endings": ["in the same DFT with HfO₂ ending in O, Hf₂O at 0.6 Å, O₂ at 0.9 Å, HfO₃ at 2.4 Å, which ranks 0.06 J/m² behind: electron barrier 1.42 eV, hole barrier 4.62 eV, dipole +0.68 eV and work of separation 2.09 J/m², with a bare ionisation energy of 7.17 eV for HfO₂ and Mg–O nearest across (its joined cell's furthest atom, of Mg, moved 1.25 Å; less sure, for a rearranged joined cell)", "in the same DFT with NdMg₂ ending in Mg₂, Nd₂Mg₂ at 1.5 Å, which ranks 0.31 J/m² behind: electron barrier 1.29 eV, hole barrier 4.75 eV, dipole +1.26 eV and work of separation 1.70 J/m², with a bare work function of 3.62 eV for NdMg₂ and Mg–O nearest across (its joined cell's furthest atom, of Mg, moved 0.54 Å)", "another pair of endings ties with the first, in this ranking or in the potential's alone, so its values could have come first"], "bonding": "shortest distance across 2.02 Å (Mg–O, the film's atom first); contacts within 1.17 times their covalent radii and 0.7 Å of both atoms' shortest: Mg–O 2.7 per nm² at 2.02–2.14 Å, Nd–O 6.4 per nm² at 2.27–2.62 Å, Mg–Hf 4.6 per nm² at 2.98–3.59 Å", "structure": {"cell_A": [[5.037, 7.24, 0.0], [-10.074, 7.24, 0.0], [0.0, 0.0, 43.2]], "symbols": "O O O Hf Hf O O Hf Hf O O O O O O Hf Hf O O Hf Hf O O O O O O Hf Hf O O Hf Hf O O O O O O Hf Hf O O Hf Hf O O O O O O Hf Hf O O Hf Hf O O O O O O Hf Hf O O Hf Hf O O O O O O Hf Hf O O Hf Hf O O O O O O Hf Hf O O Hf Hf O O O O O O Hf Hf O O Hf Hf O O O O O O Hf Hf O O Hf Hf O O O O O O Hf Hf O O Hf Hf O O O O O O Hf Hf O O Hf Hf O O O O O O Hf Hf O O Hf Hf O O O O O O Hf Hf O O Hf Hf O O O O O O Hf Hf O O Hf Hf O O O Mg Mg Nd Nd Mg Mg Mg Mg Nd Nd Mg Mg Mg Mg Nd Nd Mg Mg Mg Mg Nd Nd Mg Mg Mg Mg Nd Nd Mg Mg Mg Mg Nd Nd Mg Mg Mg Mg Nd Nd Mg Mg Mg Mg Nd Nd Mg Mg", "substrate_atoms": 180, "positions_from_the_learned_potential_A": [[-3.82, 10.55, 6.99], [-1.64, 7.71, 7.03], [-1.22, 10.48, 7.17], [-5.0, 12.14, 7.44], [-5.1, 8.82, 7.47], [-9.23, 6.81, 7.52], [-6.81, 5.32, 8.33], [-2.51, 10.6, 8.75], [-7.53, 7.16, 8.77], [-3.76, 8.91, 9.1], [-4.29, 11.75, 9.2], [-1.22, 8.87, 9.2], [-8.82, 6.79, 10.57], [-1.81, 11.18, 10.62], [-6.3, 6.7, 10.71], [-5.02, 8.48, 10.88], [-5.06, 12.28, 11.03], [-4.33, 10.31, 11.48], [-1.82, 8.82, 11.92], [-7.55, 6.87, 12.43], [-2.52, 10.62, 12.56], [-3.78, 12.44, 12.7], [-4.34, 7.93, 12.78], [-6.29, 5.09, 12.81], [-3.78, 10.28, 14.22], [-1.82, 7.43, 14.25], [-1.26, 10.16, 14.33], [-5.03, 11.99, 14.47], [-5.03, 8.49, 14.6], [-4.34, 13.79, 15.11], [-6.86, 5.05, 15.54], [-2.52, 10.35, 16.05], [-7.55, 6.85, 16.17], [-3.78, 8.67, 16.32], [-4.34, 11.4, 16.4], [-1.26, 8.56, 16.43], [-8.81, 6.51, 17.84], [-1.82, 10.91, 17.87], [-6.29, 6.39, 17.95], [-5.03, 8.22, 18.09], [-5.03, 11.96, 18.22], [-4.34, 10.02, 18.74], [-1.79, 8.52, 19.22], [-7.56, 6.56, 19.62], [-2.52, 10.33, 19.76], [-3.8, 12.17, 19.98], [-4.29, 7.66, 20.05], [-6.31, 4.8, 20.08], [-3.78, 10.04, 21.47], [-6.8, 7.09, 21.47], [-1.28, 9.91, 21.56], [-5.06, 11.69, 21.74], [-5.05, 8.23, 21.82], [-4.36, 13.46, 22.47], [-1.79, 12.02, 22.98], [-2.57, 10.1, 23.25], [-7.58, 6.66, 23.3], [-3.75, 8.36, 23.43], [-4.39, 10.92, 23.73], [-1.33, 8.35, 23.63], [1.21, 3.31, 6.99], [-6.67, 7.71, 7.03], [-6.25, 10.48, 7.17], [0.03, 4.9, 7.44], [-0.06, 1.58, 7.47], [0.85, 6.81, 7.52], [3.27, 5.32, 8.33], [-7.55, 10.6, 8.75], [2.54, 7.16, 8.77], [-8.8, 8.91, 9.1], [0.75, 4.51, 9.2], [-6.26, 8.87, 9.2], [1.26, 6.79, 10.57], [-6.85, 11.18, 10.62], [3.78, 6.7, 10.71], [0.02, 1.24, 10.88], [-0.02, 5.04, 11.03], [0.7, 3.07, 11.48], [-6.86, 8.82, 11.92], [2.52, 6.87, 12.43], [-7.55, 10.62, 12.56], [1.26, 5.2, 12.7], [-9.38, 7.93, 12.78], [-6.29, 12.33, 12.81], [1.26, 3.04, 14.22], [-6.86, 7.43, 14.25], [-6.29, 10.16, 14.33], [0.0, 4.74, 14.47], [0.0, 1.25, 14.6], [0.69, 6.54, 15.11], [3.21, 5.05, 15.54], [-7.55, 10.35, 16.05], [2.52, 6.85, 16.17], [-8.81, 8.67, 16.32], [0.69, 4.16, 16.4], [-6.29, 8.56, 16.43], [1.26, 6.51, 17.84], [-6.86, 10.91, 17.87], [3.78, 6.39, 17.95], [0.0, 0.98, 18.09], [0.0, 4.72, 18.22], [0.7, 2.78, 18.75], [-6.83, 8.52, 19.22], [2.52, 6.57, 19.63], [-7.56, 10.33, 19.76], [1.24, 4.92, 19.97], [-9.34, 7.64, 20.06], [-6.31, 12.04, 20.1], [1.27, 2.77, 21.46], [3.27, 7.08, 21.5], [-6.31, 9.93, 21.58], [0.0, 4.45, 21.73], [-0.03, 1.0, 21.83], [0.7, 6.24, 22.45], [3.31, 4.8, 23.16], [-7.59, 10.03, 23.27], [2.49, 6.74, 23.34], [-8.83, 8.38, 23.48], [0.72, 3.77, 23.65], [-6.34, 8.33, 23.64], [-3.82, 3.31, 6.99], [3.4, 7.71, 7.03], [-1.22, 3.24, 7.17], [-5.0, 4.9, 7.44], [-0.06, 8.82, 7.47], [-4.19, 6.81, 7.52], [-1.77, 5.32, 8.33], [-2.51, 3.36, 8.75], [-2.5, 7.16, 8.77], [1.27, 8.91, 9.1], [-4.29, 4.51, 9.2], [-1.22, 1.63, 9.2], [-3.78, 6.79, 10.57], [-1.81, 3.94, 10.62], [-1.26, 6.7, 10.71], [0.02, 8.48, 10.88], [-5.06, 5.04, 11.03], [0.7, 10.31, 11.48], [-1.82, 1.58, 11.92], [-2.52, 6.87, 12.43], [-2.52, 3.38, 12.56], [-3.78, 5.2, 12.7], [0.69, 7.93, 12.78], [-1.26, 5.09, 12.81], [-3.78, 3.04, 14.22], [3.21, 7.43, 14.25], [-1.26, 2.92, 14.33], [-5.03, 4.74, 14.47], [0.0, 8.49, 14.6], [-4.34, 6.54, 15.11], [-1.82, 5.05, 15.54], [-2.52, 3.11, 16.05], [-2.52, 6.85, 16.17], [1.26, 8.67, 16.32], [-4.34, 4.16, 16.4], [-1.26, 1.32, 16.43], [-3.78, 6.51, 17.84], [-1.82, 3.67, 17.87], [-1.26, 6.39, 17.95], [0.0, 8.22, 18.09], [-5.03, 4.72, 18.22], [0.7, 10.02, 18.75], [3.25, 8.52, 19.22], [-2.52, 6.57, 19.63], [-2.52, 3.09, 19.76], [-3.79, 4.92, 19.96], [0.74, 7.65, 20.06], [-1.27, 4.8, 20.08], [-3.78, 2.79, 21.48], [-1.76, 7.07, 21.49], [-1.27, 2.68, 21.56], [-5.06, 4.45, 21.74], [-0.03, 8.23, 21.83], [-4.32, 6.22, 22.41], [-1.72, 4.77, 23.05], [-2.58, 2.85, 23.26], [-2.52, 6.63, 23.34], [1.23, 8.41, 23.49], [-4.39, 3.79, 23.73], [-1.31, 1.15, 23.65], [-2.4, 11.3, 36.2], [-7.62, 9.23, 36.21], [-0.61, 3.03, 34.72], [-4.37, 13.88, 34.72], [2.54, 4.84, 34.78], [-5.01, 10.27, 34.76], [-7.54, 9.35, 33.22], [-2.48, 11.19, 33.22], [-5.63, 12.1, 31.73], [-4.39, 8.44, 31.73], [-7.53, 6.65, 31.69], [0.03, 1.22, 31.69], [-2.52, 11.19, 30.12], [-7.49, 9.36, 30.14], [-5.57, 6.65, 28.75], [-4.46, 13.89, 28.78], [2.53, 4.84, 28.68], [-5.02, 10.3, 28.62], [-7.66, 9.56, 26.99], [-2.41, 10.93, 26.94], [-5.45, 12.05, 25.43], [-4.87, 8.51, 25.51], [-7.59, 6.54, 26.3], [0.02, 1.21, 25.19], [2.64, 7.68, 36.2], [-2.58, 5.61, 36.21], [-5.65, 6.65, 34.72], [0.67, 10.26, 34.72], [-2.5, 8.46, 34.78], [0.03, 6.65, 34.76], [-2.5, 5.73, 33.22], [2.56, 7.56, 33.22], [-0.59, 8.48, 31.73], [0.65, 4.82, 31.73], [-2.49, 3.03, 31.69], [-5.01, 4.84, 31.69], [2.53, 7.55, 30.14], [-2.48, 5.72, 30.1], [-0.49, 3.03, 28.8], [0.57, 10.2, 28.79], [-2.51, 8.46, 28.69], [0.01, 6.65, 28.65], [-2.59, 6.08, 26.84], [2.66, 7.37, 26.98], [-0.15, 8.64, 25.57], [0.37, 4.8, 25.58], [-2.4, 3.15, 26.37], [-5.05, 4.83, 25.3]], "relaxed_positions_A": [[-3.82, 10.55, 6.99], [-1.64, 7.71, 7.03], [-1.22, 10.48, 7.17], [-5.0, 12.14, 7.44], [-5.1, 8.82, 7.47], [-9.23, 6.81, 7.52], [-6.81, 5.32, 8.33], [-2.51, 10.6, 8.75], [-7.53, 7.16, 8.77], [-3.76, 8.91, 9.1], [-4.29, 11.75, 9.2], [-1.22, 8.87, 9.2], [-8.82, 6.79, 10.57], [-1.81, 11.18, 10.62], [-6.3, 6.7, 10.71], [-5.02, 8.48, 10.88], [-5.06, 12.28, 11.03], [-4.33, 10.31, 11.48], [-1.82, 8.82, 11.92], [-7.55, 6.87, 12.43], [-2.52, 10.62, 12.56], [-3.78, 12.44, 12.7], [-4.34, 7.93, 12.78], [-6.29, 5.09, 12.81], [-3.78, 10.28, 14.22], [-1.82, 7.43, 14.25], [-1.26, 10.16, 14.33], [-5.03, 11.99, 14.47], [-5.03, 8.49, 14.6], [-4.34, 13.79, 15.11], [-6.86, 5.05, 15.54], [-2.52, 10.35, 16.05], [-7.55, 6.85, 16.17], [-3.78, 8.67, 16.32], [-4.34, 11.4, 16.4], [-1.26, 8.56, 16.43], [-8.81, 6.51, 17.84], [-1.82, 10.91, 17.87], [-6.29, 6.39, 17.95], [-5.03, 8.22, 18.09], [-5.03, 11.96, 18.22], [-4.35, 10.02, 18.72], [-1.82, 8.52, 19.16], [-7.56, 6.57, 19.65], [-2.51, 10.33, 19.79], [-3.79, 12.16, 19.95], [-4.33, 7.64, 20.02], [-6.31, 4.8, 20.06], [-3.78, 10.01, 21.44], [-6.83, 7.12, 21.46], [-1.28, 9.88, 21.54], [-5.05, 11.69, 21.76], [-5.05, 8.23, 21.83], [-4.35, 13.47, 22.43], [-1.83, 12.01, 22.87], [-2.56, 10.1, 23.29], [-7.57, 6.65, 23.33], [-3.74, 8.37, 23.42], [-4.39, 10.95, 23.65], [-1.31, 8.29, 23.6], [1.21, 3.31, 6.99], [-6.67, 7.71, 7.03], [-6.25, 10.48, 7.17], [0.03, 4.9, 7.44], [-0.06, 1.58, 7.47], [0.85, 6.81, 7.52], [3.27, 5.32, 8.33], [-7.55, 10.6, 8.75], [2.54, 7.16, 8.77], [-8.8, 8.91, 9.1], [0.75, 4.51, 9.2], [-6.26, 8.87, 9.2], [1.26, 6.79, 10.57], [-6.85, 11.18, 10.62], [3.78, 6.7, 10.71], [0.02, 1.24, 10.88], [-0.02, 5.04, 11.03], [0.7, 3.07, 11.48], [-6.86, 8.82, 11.92], [2.52, 6.87, 12.43], [-7.55, 10.62, 12.56], [1.26, 5.2, 12.7], [-9.38, 7.93, 12.78], [-6.29, 12.33, 12.81], [1.26, 3.04, 14.22], [-6.86, 7.43, 14.25], [-6.29, 10.16, 14.33], [0.0, 4.74, 14.47], [0.0, 1.25, 14.6], [0.69, 6.54, 15.11], [3.21, 5.05, 15.54], [-7.55, 10.35, 16.05], [2.52, 6.85, 16.17], [-8.81, 8.67, 16.32], [0.69, 4.16, 16.4], [-6.29, 8.56, 16.43], [1.26, 6.51, 17.84], [-6.86, 10.91, 17.87], [3.78, 6.39, 17.95], [0.0, 0.98, 18.09], [0.0, 4.72, 18.22], [0.69, 2.78, 18.72], [-6.86, 8.53, 19.16], [2.52, 6.58, 19.66], [-7.56, 10.33, 19.78], [1.25, 4.91, 19.94], [-9.38, 7.63, 20.03], [-6.31, 12.03, 20.08], [1.26, 2.76, 21.45], [3.26, 7.07, 21.49], [-6.32, 9.92, 21.56], [-0.0, 4.44, 21.76], [-0.02, 0.98, 21.86], [0.71, 6.25, 22.39], [3.33, 4.79, 23.12], [-7.59, 10.02, 23.28], [2.47, 6.72, 23.38], [-8.82, 8.38, 23.5], [0.72, 3.82, 23.63], [-6.31, 8.31, 23.61], [-3.82, 3.31, 6.99], [3.4, 7.71, 7.03], [-1.22, 3.24, 7.17], [-5.0, 4.9, 7.44], [-0.06, 8.82, 7.47], [-4.19, 6.81, 7.52], [-1.77, 5.32, 8.33], [-2.51, 3.36, 8.75], [-2.5, 7.16, 8.77], [1.27, 8.91, 9.1], [-4.29, 4.51, 9.2], [-1.22, 1.63, 9.2], [-3.78, 6.79, 10.57], [-1.81, 3.94, 10.62], [-1.26, 6.7, 10.71], [0.02, 8.48, 10.88], [-5.06, 5.04, 11.03], [0.7, 10.31, 11.48], [-1.82, 1.58, 11.92], [-2.52, 6.87, 12.43], [-2.52, 3.38, 12.56], [-3.78, 5.2, 12.7], [0.69, 7.93, 12.78], [-1.26, 5.09, 12.81], [-3.78, 3.04, 14.22], [3.21, 7.43, 14.25], [-1.26, 2.92, 14.33], [-5.03, 4.74, 14.47], [0.0, 8.49, 14.6], [-4.34, 6.54, 15.11], [-1.82, 5.05, 15.54], [-2.52, 3.11, 16.05], [-2.52, 6.85, 16.17], [1.26, 8.67, 16.32], [-4.34, 4.16, 16.4], [-1.26, 1.32, 16.43], [-3.78, 6.51, 17.84], [-1.82, 3.67, 17.87], [-1.26, 6.39, 17.95], [0.0, 8.22, 18.09], [-5.03, 4.72, 18.22], [0.69, 10.02, 18.72], [3.22, 8.52, 19.17], [-2.52, 6.57, 19.65], [-2.52, 3.09, 19.79], [-3.78, 4.91, 19.94], [0.71, 7.64, 20.03], [-1.26, 4.79, 20.06], [-3.78, 2.76, 21.45], [-1.79, 7.08, 21.47], [-1.27, 2.64, 21.54], [-5.05, 4.44, 21.76], [-0.03, 8.22, 21.84], [-4.35, 6.24, 22.37], [-1.79, 4.76, 22.91], [-2.57, 2.84, 23.27], [-2.55, 6.6, 23.34], [1.24, 8.4, 23.49], [-4.39, 3.82, 23.66], [-1.3, 1.11, 23.65], [-2.38, 11.2, 36.13], [-7.61, 9.14, 36.13], [-0.6, 2.94, 34.65], [-4.36, 13.79, 34.65], [2.55, 4.74, 34.71], [-5.0, 10.18, 34.69], [-7.53, 9.26, 33.14], [-2.46, 11.09, 33.14], [-5.61, 12.01, 31.66], [-4.38, 8.35, 31.66], [-7.51, 6.56, 31.62], [0.04, 1.13, 31.62], [-2.53, 11.14, 30.03], [-7.45, 9.27, 30.1], [-5.51, 6.56, 28.76], [-4.49, 13.89, 28.67], [2.57, 4.76, 28.67], [-5.0, 10.22, 28.56], [-7.64, 9.42, 27.0], [-2.43, 10.74, 26.82], [-5.49, 11.95, 25.42], [-4.87, 8.38, 25.5], [-7.54, 6.35, 26.29], [0.02, 1.1, 25.25], [2.66, 7.58, 36.13], [-2.57, 5.52, 36.13], [-5.64, 6.56, 34.65], [0.68, 10.17, 34.65], [-2.48, 8.36, 34.71], [0.04, 6.56, 34.69], [-2.49, 5.64, 33.14], [2.58, 7.47, 33.14], [-0.58, 8.39, 31.66], [0.66, 4.73, 31.66], [-2.47, 2.94, 31.62], [-4.99, 4.75, 31.62], [2.54, 7.48, 30.07], [-2.45, 5.57, 29.98], [-0.41, 2.87, 28.77], [0.5, 10.13, 28.79], [-2.5, 8.36, 28.67], [0.03, 6.58, 28.63], [-2.52, 6.06, 26.73], [2.64, 7.26, 26.92], [-0.2, 8.51, 25.58], [0.5, 4.68, 25.72], [-2.42, 3.11, 26.39], [-4.97, 4.72, 25.37]], "largest_force_eV_per_A": 0.017}, "run_times": ["structure search with the learned potential PET-MAD and D3 (228 atoms): 758 s on 16 vCPUs (AMD EPYC).", "r²SCAN+rVV10 potentials and edges of a bulk crystal in our DFT code (12 atoms): 10 s on 16 vCPUs (Intel Xeon).", "HSE06 band edges of a bulk crystal in our DFT code (12 atoms): 11 s on 16 vCPUs (AMD EPYC).", "r²SCAN+rVV10 relaxation of a slab in our DFT code, 7 runs (48 to 228 atoms): 78 to 2,376 s each on 16 vCPUs (AMD EPYC, Intel Xeon).", "r²SCAN+rVV10 single point of a slab in our DFT code, 3 runs (228 atoms): 438 to 602 s each on 60 vCPUs (AMD EPYC, Intel Xeon).", "r²SCAN+rVV10 single point of a slab in our DFT code, 4 runs (48 to 180 atoms): 65 to 515 s each on 16 vCPUs (AMD EPYC, Intel Xeon)."]}